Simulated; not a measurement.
{"material": "C2/m As₂Te₃(100) on Pnma SrCO₃(100)", "family": "junctions of semiconductors and insulators", "design": {"substrate": "SrCO3", "film": "As2Te3", "fit": 1}, "method": "One abrupt interface between two stoichiometric slabs in vacuum, at 0 K, with the film strained to the substrate. Indices are on the axes of each space group's standard setting. Each crystal was relaxed beforehand in r²SCAN+rVV10 in VASP. The learned potential PET-MAD ranked its faces and endings, and with D3 chose the arrangement, and but for magnetic metals and some other magnets set the film's thinning and inner displacements and each slab's far face, which DFT holds as they are. r²SCAN+rVV10 in our DFT code (PAW, 480 eV, dipole correction) relaxed up to 6 Å on each side of the interface, and the same atoms of each slab alone, for up to three pairs of endings. The values are those of the pair with the highest work of separation less the cost of its two cuts, which is the potential's less what the bare slabs gain in DFT. Band edges are those of the unstrained bulk crystals in HSE06, plus any spin–orbit shift from r²SCAN in VASP, lined up by the atoms' potentials in each slab's middle, and followed to the interface along any field there.", "check_against_measurements": {"summary": "The valence offsets were compared with published measurements on 103 pairs, whatever face was measured, and the conduction offsets on 40, many of them derived from measured gaps. They were 0.91 and 0.93 eV off (root mean square). Half of the valence offsets were within 0.38 eV, but 19 missed by over 1 eV, and the worst by 3.9 eV. Sorted afterwards, those with a face that is said to be made neutral by a partly filled plane, or with a warning of a field, did no better than predicting no change, and those with a gap of over 6 eV were about 1.2 eV off. The work and the dipole are unchecked. About a fifth of the library was added after this comparison: most of its magnets, ordered alloys and semimetals, every crystal of over 24 atoms, and those with Pr, Nd or a noble gas.", "properties": {"valence offset": {"bar": "missed, with a mean error in a change of 0.92 eV, against a bar of 0.35 and 1.76 for predicting no change", "least_change_taken_as_resolved": "0.95 eV"}, "conduction offset": {"bar": "missed, with a mean error in a change of 0.70 eV, against a bar of 0.35 and 1.42 for predicting no change", "least_change_taken_as_resolved": "0.95 eV"}}}, "known_limit": "Our DFT code often warns that a k-mesh, which is shifted off Γ, lacks the crystal's symmetry. For 107 bulk crystals with that warning, the HSE06 gaps were within 0.1 eV of VASP's. Its effect on the slabs is untested.", "warnings": ["Spin–orbit coupling may close or invert As₂Te₃'s gap, which these edges don't allow for, so they may be out by a few tenths of an eV.", "Nothing tests how far the two crystals would react in time, or whether this interface could be grown. Other faces, endings or oxygen contents can give very different values."], "substrate": {"formula": "SrCO3", "space_group": "Pnma", "lattice_lengths_A": [5.914, 5.107, 8.407], "face": "(100)", "cells_in_the_ending": 1, "outer_planes_before_relaxing": "CO₃, Sr₂ at 1.0 Å, CO₃ at 1.9 Å, CO₃ at 3.0 Å", "on_the_relaxed_bare_face": "each element's outermost atom lies at a depth of 0.0 Å for C, 0.0 Å for O and 0.8 Å for Sr", "hse06_gap_eV": 6.4, "r2scan_rvv10_gap_without_spin_orbit_coupling_eV": 5.05, "spin_orbit_coupling_included": true, "bare_ionisation_energy_eV": 7.28, "bare_electron_affinity_eV": 0.88}, "film": {"formula": "As2Te3", "space_group": "C2/m", "lattice_lengths_A": [14.653, 4.022, 10.022], "face": "(100)", "cells_in_the_ending": 1, "outer_planes_before_relaxing": "Te, AsTe at 1.3 Å, AsTe at 2.6 Å", "on_the_relaxed_bare_face": "each element's outermost atom lies at a depth of 0.0 Å for Te and 1.2 Å for As", "note": "The lattice lengths are the unstrained crystal's, and the bare levels the strained film's.", "hse06_gap_eV": 0.67, "r2scan_rvv10_gap_without_spin_orbit_coupling_eV": 0.57, "spin_orbit_coupling_included": true, "bare_ionisation_energy_eV": 4.93, "bare_electron_affinity_eV": 4.27}, "fit": "2 cells of As₂Te₃(100) on 2 of SrCO₃(100), with [010] along [001], in 85.9 Å² and 220 atoms; the film is strained by +4.5% and +1.9% in the plane and −1.4% along its normal", "values": {"valence_offset_eV": 2.32, "conduction_offset_eV": -3.41, "work_of_separation_J_per_m2": 0.24, "shortest_distance_across_A": 3.28, "interface_dipole_eV": -0.03, "alignment": "straddling (type I), with the lower conduction edge in As₂Te₃ and the higher valence edge in As₂Te₃"}, "standard_errors": {}, "definitions": {"valence_offset_eV": "The film's valence edge less the substrate's.", "conduction_offset_eV": "The film's conduction edge less the substrate's.", "work_of_separation_J_per_m2": "The energy to part the interface into two relaxed slabs, with the film still strained.", "shortest_distance_across_A": "The shortest distance between an atom of the substrate and one of the film.", "interface_dipole_eV": "How far joining raises the film's levels against the substrate's, from where a common vacuum level puts them."}, "search": ["the learned potential PET-MAD, with D3's dispersion, relaxed 32 placings, and has a work of separation of 0.26 J/m² for this one", "SrCO₃ ends, before relaxing and in one cell of its face, in CO₃, Sr₂ at 1.0 Å, CO₃ at 1.9 Å, CO₃ at 3.0 Å", "As₂Te₃ ends, before relaxing and in one cell of its face, in Te, AsTe at 1.3 Å, AsTe at 2.6 Å"], "other_endings": [], "bonding": "shortest distance across 3.28 Å (Te–O, the film's atom first); contacts within 1.17 times their covalent radii and 0.7 Å of both atoms' shortest: Te–Sr 2.3 per nm² at 3.30–3.84 Å", "structure": {"cell_A": [[0.0, 8.407, 0.0], [-10.215, 0.0, 0.0], [0.0, 0.0, 64.0]], "symbols": "C O O O Sr Sr O O O C C O O O Sr Sr O O O C C O O O Sr Sr O O O C C O O O Sr Sr O O O C C O O O Sr Sr O O O C C O O O Sr Sr O O O C C O O O Sr Sr O O O C C O O O Sr Sr O O O C C O O O Sr Sr O O O C C O O O Sr Sr O O O C C O O O Sr Sr O O O C C O O O Sr Sr O O O C C O O O Sr Sr O O O C C O O O Sr Sr O O O C Te As Te As Te Te As Te As Te Te As Te As Te Te As Te As Te Te As Te As Te Te As Te As Te Te As Te As Te Te As Te As Te Te As Te As Te Te As Te As Te Te As Te As Te Te As Te As Te Te As Te As Te Te As Te As Te Te As Te As Te Te As Te As Te", "substrate_atoms": 140, "positions_from_the_learned_potential_A": [[-3.83, 2.13, 7.32], [-4.94, 2.79, 7.36], [-2.72, 2.79, 7.39], [-3.82, 0.85, 7.32], [-3.83, 4.83, 8.33], [-1.28, 0.88, 8.16], [-1.28, 5.0, 9.12], [-0.16, 6.92, 9.04], [-2.39, 6.92, 9.03], [-1.28, 6.29, 9.09], [-3.83, 2.18, 10.26], [-4.94, 1.54, 10.24], [-2.72, 1.54, 10.25], [-3.83, 3.46, 10.36], [-3.83, 7.73, 11.08], [-1.28, 3.51, 11.22], [-1.28, 7.68, 12.02], [-0.16, 5.75, 12.09], [-2.39, 5.75, 12.09], [-1.28, 6.4, 12.09], [-3.83, 2.03, 13.17], [-4.95, 2.68, 13.17], [-2.71, 2.68, 13.17], [-3.83, 0.74, 13.23], [-3.83, 4.91, 14.08], [-1.28, 0.7, 14.16], [-1.28, 4.94, 15.01], [-0.16, 6.88, 15.08], [-2.4, 6.88, 15.08], [-1.28, 6.23, 15.08], [-3.83, 2.18, 16.13], [-4.95, 1.53, 16.13], [-2.71, 1.53, 16.13], [-3.83, 3.46, 16.19], [-3.83, 7.7, 17.04], [-1.28, 3.5, 17.12], [-1.28, 7.67, 17.97], [-0.16, 5.73, 18.03], [-2.4, 5.73, 18.03], [-1.28, 6.38, 18.03], [-3.83, 2.03, 19.08], [-4.95, 2.68, 19.09], [-2.71, 2.68, 19.09], [-3.83, 0.74, 19.15], [-3.83, 4.91, 20.0], [-1.28, 0.7, 20.08], [-1.28, 4.94, 20.93], [-0.16, 6.88, 20.99], [-2.4, 6.88, 20.99], [-1.28, 6.23, 20.99], [-3.83, 2.2, 22.08], [-4.94, 1.55, 22.07], [-2.71, 1.55, 22.07], [-3.83, 3.48, 22.15], [-3.83, 7.72, 22.91], [-1.26, 3.51, 23.06], [-1.27, 7.67, 23.83], [-0.16, 5.74, 23.91], [-2.38, 5.74, 23.89], [-1.27, 6.38, 23.9], [-3.83, 2.04, 25.06], [-4.94, 2.68, 25.09], [-2.72, 2.69, 25.1], [-3.82, 0.75, 25.06], [-3.84, 5.02, 25.83], [-1.29, 0.62, 25.88], [-1.24, 5.0, 26.79], [-0.17, 6.96, 26.77], [-2.39, 6.92, 26.83], [-1.27, 6.28, 26.82], [-8.93, 2.13, 7.32], [-10.04, 2.79, 7.36], [-7.82, 2.79, 7.39], [-8.93, 0.85, 7.32], [-8.94, 4.83, 8.33], [-6.38, 0.88, 8.16], [-6.39, 5.0, 9.12], [-5.27, 6.92, 9.04], [-7.5, 6.92, 9.03], [-6.39, 6.29, 9.09], [-8.94, 2.18, 10.26], [-10.05, 1.54, 10.24], [-7.82, 1.54, 10.25], [-8.93, 3.46, 10.36], [-8.94, 7.73, 11.08], [-6.38, 3.51, 11.22], [-6.38, 7.68, 12.02], [-5.27, 5.75, 12.09], [-7.5, 5.75, 12.09], [-6.38, 6.4, 12.09], [-8.94, 2.03, 13.17], [-10.06, 2.68, 13.17], [-7.82, 2.68, 13.17], [-8.94, 0.74, 13.23], [-8.94, 4.91, 14.08], [-6.38, 0.7, 14.16], [-6.38, 4.94, 15.01], [-5.27, 6.88, 15.08], [-7.5, 6.88, 15.08], [-6.38, 6.23, 15.08], [-8.94, 2.18, 16.13], [-10.06, 1.53, 16.13], [-7.82, 1.53, 16.13], [-8.94, 3.46, 16.19], [-8.94, 7.7, 17.04], [-6.38, 3.5, 17.12], [-6.38, 7.67, 17.97], [-5.27, 5.73, 18.03], [-7.5, 5.73, 18.03], [-6.38, 6.38, 18.03], [-8.94, 2.03, 19.08], [-10.06, 2.68, 19.09], [-7.82, 2.68, 19.09], [-8.94, 0.74, 19.15], [-8.94, 4.91, 20.0], [-6.38, 0.7, 20.08], [-6.38, 4.94, 20.93], [-5.27, 6.88, 20.99], [-7.5, 6.88, 20.99], [-6.38, 6.23, 20.99], [-8.94, 2.19, 22.08], [-10.05, 1.54, 22.08], [-7.82, 1.54, 22.08], [-8.94, 3.47, 22.15], [-8.94, 7.72, 22.94], [-6.4, 3.51, 23.06], [-6.39, 7.67, 23.84], [-5.28, 5.74, 23.88], [-7.5, 5.75, 23.93], [-6.39, 6.39, 23.91], [-8.94, 2.05, 25.1], [-10.05, 2.69, 25.13], [-7.82, 2.69, 25.13], [-8.94, 0.76, 25.1], [-8.93, 5.05, 25.96], [-6.37, 0.61, 25.91], [-6.42, 4.98, 26.82], [-5.27, 6.9, 26.79], [-7.49, 6.95, 26.85], [-6.4, 6.26, 26.84], [-5.72, 0.86, 56.68], [-4.42, 7.17, 55.49], [-9.03, 2.96, 55.32], [-7.45, 0.86, 54.18], [-2.0, 0.85, 53.96], [-5.59, 2.96, 53.15], [-0.18, 7.16, 52.92], [-8.79, 0.85, 51.79], [-3.27, 0.84, 51.66], [-1.95, 7.18, 50.47], [-6.28, 2.92, 49.49], [-4.97, 0.86, 48.29], [-9.66, 0.84, 48.13], [-8.04, 2.95, 47.03], [-2.66, 2.95, 46.78], [-6.19, 0.83, 45.98], [-0.8, 0.83, 45.74], [-9.41, 2.94, 44.64], [-3.88, 2.94, 44.46], [-2.56, 0.87, 43.27], [-6.88, 0.82, 42.29], [-5.57, 7.17, 41.09], [-0.05, 2.94, 40.92], [-8.65, 0.85, 39.83], [-3.27, 0.85, 39.58], [-6.8, 2.93, 38.78], [-1.41, 7.13, 38.53], [-10.01, 0.84, 37.43], [-4.48, 0.84, 37.25], [-3.16, 7.18, 36.07], [-7.49, 2.92, 35.09], [-6.25, 0.82, 33.79], [-0.76, 0.83, 33.76], [-9.36, 2.95, 32.65], [-3.94, 2.9, 32.5], [-7.59, 0.81, 31.54], [-2.09, 0.83, 31.41], [-0.54, 2.96, 30.28], [-5.13, 2.93, 30.16], [-3.89, 0.9, 28.84], [-5.72, 5.06, 56.68], [-4.42, 2.96, 55.49], [-9.03, 7.16, 55.32], [-7.45, 5.06, 54.18], [-2.0, 5.05, 53.96], [-5.59, 7.16, 53.15], [-0.18, 2.96, 52.92], [-8.79, 5.06, 51.79], [-3.27, 5.04, 51.66], [-1.95, 2.97, 50.47], [-6.28, 7.12, 49.49], [-4.97, 5.07, 48.29], [-9.66, 5.05, 48.13], [-8.04, 7.16, 47.03], [-2.66, 7.15, 46.78], [-6.19, 5.03, 45.98], [-0.8, 5.03, 45.74], [-9.41, 7.15, 44.64], [-3.88, 7.14, 44.46], [-2.56, 5.07, 43.27], [-6.88, 5.02, 42.29], [-5.57, 2.97, 41.09], [-0.05, 7.15, 40.92], [-8.65, 5.06, 39.83], [-3.27, 5.05, 39.58], [-6.8, 7.13, 38.78], [-1.41, 2.93, 38.53], [-10.01, 5.04, 37.43], [-4.48, 5.04, 37.25], [-3.16, 2.97, 36.07], [-7.49, 7.12, 35.09], [-6.25, 5.03, 33.81], [-0.66, 5.03, 33.86], [-9.36, 7.12, 32.63], [-4.0, 7.15, 32.38], [-7.59, 5.04, 31.55], [-2.08, 5.03, 31.48], [-0.54, 7.11, 30.27], [-5.1, 7.11, 30.0], [-3.72, 4.96, 29.11]], "relaxed_positions_A": [[-3.83, 2.13, 7.32], [-4.94, 2.79, 7.36], [-2.72, 2.79, 7.39], [-3.82, 0.85, 7.32], [-3.83, 4.83, 8.33], [-1.28, 0.88, 8.16], [-1.28, 5.0, 9.12], [-0.16, 6.92, 9.04], [-2.39, 6.92, 9.03], [-1.28, 6.29, 9.09], [-3.83, 2.18, 10.26], [-4.94, 1.54, 10.24], [-2.72, 1.54, 10.25], [-3.83, 3.46, 10.36], [-3.83, 7.73, 11.08], [-1.28, 3.51, 11.22], [-1.28, 7.68, 12.02], [-0.16, 5.75, 12.09], [-2.39, 5.75, 12.09], [-1.28, 6.4, 12.09], [-3.83, 2.03, 13.17], [-4.95, 2.68, 13.17], [-2.71, 2.68, 13.17], [-3.83, 0.74, 13.23], [-3.83, 4.91, 14.08], [-1.28, 0.7, 14.16], [-1.28, 4.94, 15.01], [-0.16, 6.88, 15.08], [-2.4, 6.88, 15.08], [-1.28, 6.23, 15.08], [-3.83, 2.18, 16.13], [-4.95, 1.53, 16.13], [-2.71, 1.53, 16.13], [-3.83, 3.46, 16.19], [-3.83, 7.7, 17.04], [-1.28, 3.5, 17.12], [-1.28, 7.67, 17.97], [-0.16, 5.73, 18.03], [-2.4, 5.73, 18.03], [-1.28, 6.38, 18.03], [-3.83, 2.03, 19.08], [-4.95, 2.68, 19.09], [-2.71, 2.68, 19.09], [-3.83, 0.74, 19.15], [-3.83, 4.91, 20.0], [-1.28, 0.7, 20.08], [-1.28, 4.94, 20.93], [-0.16, 6.88, 20.99], [-2.4, 6.88, 20.99], [-1.28, 6.23, 20.99], [-3.83, 2.2, 22.06], [-4.95, 1.55, 22.05], [-2.72, 1.55, 22.05], [-3.83, 3.48, 22.14], [-3.83, 7.73, 22.92], [-1.27, 3.51, 23.08], [-1.27, 7.68, 23.82], [-0.16, 5.75, 23.89], [-2.39, 5.75, 23.86], [-1.27, 6.39, 23.88], [-3.84, 2.04, 25.05], [-4.95, 2.67, 25.07], [-2.72, 2.68, 25.07], [-3.83, 0.75, 25.05], [-3.85, 5.02, 25.82], [-1.29, 0.61, 25.9], [-1.28, 4.98, 26.73], [-0.19, 6.94, 26.76], [-2.42, 6.91, 26.79], [-1.29, 6.27, 26.78], [-8.93, 2.13, 7.32], [-10.04, 2.79, 7.36], [-7.82, 2.79, 7.39], [-8.93, 0.85, 7.32], [-8.94, 4.83, 8.33], [-6.38, 0.88, 8.16], [-6.39, 5.0, 9.12], [-5.27, 6.92, 9.04], [-7.5, 6.92, 9.03], [-6.39, 6.29, 9.09], [-8.94, 2.18, 10.26], [-10.05, 1.54, 10.24], [-7.82, 1.54, 10.25], [-8.93, 3.46, 10.36], [-8.94, 7.73, 11.08], [-6.38, 3.51, 11.22], [-6.38, 7.68, 12.02], [-5.27, 5.75, 12.09], [-7.5, 5.75, 12.09], [-6.38, 6.4, 12.09], [-8.94, 2.03, 13.17], [-10.06, 2.68, 13.17], [-7.82, 2.68, 13.17], [-8.94, 0.74, 13.23], [-8.94, 4.91, 14.08], [-6.38, 0.7, 14.16], [-6.38, 4.94, 15.01], [-5.27, 6.88, 15.08], [-7.5, 6.88, 15.08], [-6.38, 6.23, 15.08], [-8.94, 2.18, 16.13], [-10.06, 1.53, 16.13], [-7.82, 1.53, 16.13], [-8.94, 3.46, 16.19], [-8.94, 7.7, 17.04], [-6.38, 3.5, 17.12], [-6.38, 7.67, 17.97], [-5.27, 5.73, 18.03], [-7.5, 5.73, 18.03], [-6.38, 6.38, 18.03], [-8.94, 2.03, 19.08], [-10.06, 2.68, 19.09], [-7.82, 2.68, 19.09], [-8.94, 0.74, 19.15], [-8.94, 4.91, 20.0], [-6.38, 0.7, 20.08], [-6.38, 4.94, 20.93], [-5.27, 6.88, 20.99], [-7.5, 6.88, 20.99], [-6.38, 6.23, 20.99], [-8.94, 2.19, 22.06], [-10.06, 1.54, 22.06], [-7.83, 1.54, 22.06], [-8.94, 3.47, 22.13], [-8.94, 7.72, 22.95], [-6.4, 3.51, 23.08], [-6.39, 7.68, 23.83], [-5.29, 5.75, 23.85], [-7.51, 5.75, 23.91], [-6.4, 6.39, 23.89], [-8.94, 2.05, 25.09], [-10.06, 2.69, 25.11], [-7.82, 2.69, 25.11], [-8.94, 0.76, 25.1], [-8.95, 5.04, 25.97], [-6.37, 0.6, 25.93], [-6.43, 4.97, 26.76], [-5.28, 6.89, 26.74], [-7.5, 6.93, 26.85], [-6.4, 6.25, 26.81], [-5.72, 0.87, 56.67], [-4.43, 7.17, 55.48], [-9.03, 2.97, 55.31], [-7.45, 0.87, 54.18], [-2.01, 0.85, 53.95], [-5.6, 2.97, 53.14], [-0.19, 7.17, 52.91], [-8.8, 0.86, 51.78], [-3.28, 0.84, 51.65], [-1.96, 7.18, 50.47], [-6.29, 2.93, 49.48], [-4.97, 0.87, 48.29], [-9.66, 0.85, 48.12], [-8.05, 2.96, 47.02], [-2.67, 2.95, 46.77], [-6.2, 0.83, 45.97], [-0.81, 0.84, 45.73], [-9.41, 2.95, 44.63], [-3.88, 2.94, 44.45], [-2.56, 0.88, 43.26], [-6.89, 0.82, 42.28], [-5.58, 7.17, 41.08], [-0.05, 2.95, 40.92], [-8.65, 0.86, 39.82], [-3.27, 0.85, 39.57], [-6.8, 2.94, 38.77], [-1.41, 7.14, 38.53], [-10.02, 0.85, 37.43], [-4.49, 0.84, 37.25], [-3.17, 7.18, 36.06], [-7.49, 2.93, 35.08], [-6.2, 0.83, 33.79], [-0.7, 0.83, 33.75], [-9.29, 2.95, 32.65], [-3.92, 2.9, 32.51], [-7.54, 0.83, 31.54], [-2.07, 0.82, 31.42], [-0.53, 2.96, 30.28], [-5.13, 2.94, 30.18], [-3.9, 0.88, 28.85], [-5.72, 5.07, 56.67], [-4.43, 2.97, 55.48], [-9.03, 7.17, 55.31], [-7.45, 5.07, 54.18], [-2.01, 5.06, 53.95], [-5.6, 7.17, 53.14], [-0.19, 2.97, 52.91], [-8.8, 5.06, 51.78], [-3.28, 5.04, 51.65], [-1.96, 2.98, 50.47], [-6.29, 7.13, 49.48], [-4.97, 5.07, 48.29], [-9.66, 5.05, 48.12], [-8.05, 7.16, 47.02], [-2.67, 7.16, 46.77], [-6.2, 5.04, 45.97], [-0.81, 5.04, 45.73], [-9.41, 7.15, 44.63], [-3.88, 7.15, 44.45], [-2.56, 5.08, 43.26], [-6.89, 5.03, 42.28], [-5.58, 2.97, 41.08], [-0.05, 7.15, 40.92], [-8.65, 5.06, 39.82], [-3.27, 5.06, 39.57], [-6.8, 7.14, 38.77], [-1.41, 2.94, 38.53], [-10.02, 5.05, 37.43], [-4.49, 5.04, 37.25], [-3.17, 2.98, 36.06], [-7.49, 7.13, 35.08], [-6.21, 5.03, 33.83], [-0.61, 5.04, 33.84], [-9.3, 7.1, 32.65], [-3.97, 7.16, 32.4], [-7.55, 5.04, 31.55], [-2.07, 5.04, 31.49], [-0.52, 7.1, 30.28], [-5.14, 7.11, 30.05], [-3.7, 4.98, 29.11]], "largest_force_eV_per_A": 0.047}, "run_times": ["structure search with the learned potential PET-MAD and D3 (220 atoms): 740 s on 16 vCPUs (AMD EPYC).", "r²SCAN+rVV10 potentials and edges of a bulk crystal in our DFT code, 2 runs (10 to 20 atoms): 6 to 7 s each on 16 vCPUs (AMD EPYC).", "HSE06 band edges of a bulk crystal in our DFT code, 2 runs (10 to 20 atoms): 9 to 19 s each on 16 vCPUs (AMD EPYC).", "r²SCAN+rVV10 relaxation of a slab in our DFT code, 3 runs (80 to 220 atoms): 64 to 658 s each on 16 vCPUs (AMD EPYC).", "r²SCAN+rVV10 single point of a slab in our DFT code, 3 runs (80 to 220 atoms): 54 to 537 s each on 16 vCPUs (AMD EPYC)."]}